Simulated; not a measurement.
{"property": "ideal tensile strength", "host": "TiN", "host_structure": "rock-salt", "load": "tension along [1 0 0]", "guest": "Ni on 1 of 8 Ti sites", "cell": "Ti7NiN8", "series": ["The ideal strength of rock-salt TiN in tension along [1 0 0], with a guest on 1 of 8 Ti sites", "The ideal strength of rock-salt TiN in tension along [1 0 0], by its share of Ni on Ti sites"], "definition": "The crystal is stretched along [1 0 0], which is z, with its atoms and the other five stresses relaxed. The x axis is along [0 1 0]. The guests form an ordered, neutral superlattice, whether or not so much would dissolve. Its planes of guests can set the peak, so a random solution's strength may be quite different. The ideal strength is the first peak of the true stress against the engineering strain, along a path that keeps the cell's periodicity and the symmetry that the load leaves. It is an upper bound for a crystal with no defects, and real ones usually fail far below it. But where a guest's first peak comes at under 65% of the strain of the pure host's, its path is followed on, and a clearly higher peak is given in its place, unless the cell keeps a strain of over 5% along the load, or a change in energy of over 0.2 eV, once it's unloaded from there.", "method": "r²SCAN, PBEsol and RPBE each relaxed the crystal and followed its own path, in VASP 6.6.1 (a patched build), in a cell of 16 atoms with 729 k-points and Methfessel–Paxton smearing of 0.2 eV. All values are from plane waves to 600 eV and the PAW datasets Ti_sv_GW, Ni_sv_GW and N_GW_new. Stresses were corrected for the basis's Pulay stress. An optimiser of ours relaxed whatever the load's symmetry leaves free, until what was left should change the stress by about 1% or 0.02 GPa, though a point, even the peak, can be some 6% high where the crystal is about to give way. The highest point was then nudged, within that symmetry, and relaxed again more tightly. A fall of under 2% or 0.12 GPa isn't counted as a peak. The peak is the highest calculated point, so its strain can be off by half a step, and its stress can be about 2% low. The runs had collinear spin, from a moment on the guest. With no load, the cell was also relaxed from a shake, which found nothing over 0.015 eV lower. The pure host that it's compared with was followed in the same supercell, with only the symmetry of the guest's site, so that it too can give way by a soft phonon that those allow. The pure host's path, on its own usual k-mesh, was tested near its highest stress, and further back if it was unstable there. The test took the phonons by finite displacements (Phonopy), at the 16 wavevectors of a supercell of 32 atoms with 216 k-points, and long waves in every direction from the elastic constants under that stress. It misses instabilities at other wavevectors, and any that has healed by that strain. Wavevectors are in the conventional cell's reciprocal vectors. There is no spin–orbit coupling, zero-point motion or temperature.", "known_errors": "Values of this sort haven't been checked against measurements. In a sample of cases, a finer k-mesh with less smearing moved most peaks by under 1%, but several metals' by up to 7%. Where a curve pauses, the mesh can also decide whether that pause counts as the first peak, and so change the value severalfold. Single points in a second code, our DFT code, on the same structures gave most peak stresses within 2%, and all over 1 GPa within 6%. A metal's first slope is less certain than its peak. In tests of a metal with a guest, the finer mesh moved changes from the pure host of under 20% by up to 2 percentage points, so a smaller change means little.", "doubts": ["Some of these results are doubtful; see the notes after them."], "earlier_instability": "Whether a distortion that the path forbids sets in earlier wasn't tested. In r²SCAN, in the pure host, the path becomes unstable at about 7.6% strain and 28.1 GPa, which is 83% of its highest stress of 34.1 in its own cell, by a soft phonon at q = (0.5, 0, -0.5). So the guest's cell may not reach its peak either.", "pure_host_peak_stress_on_the_same_k_points_GPa": {"r2SCAN": 34.0, "PBEsol": 35.5, "RPBE": 28.3}, "agreement_on_the_change": "The methods agree on the sign. They span 4.5 percentage points, or 28% of their mean size.", "unstrained_crystal": {"space_group": "Fm-3m (225)", "conventional_cell_to_which_the_indices_refer_as_a_mean_over_the_supercell": {"r2SCAN": {"a_ang": 4.227}, "PBEsol": {"a_ang": 4.201}, "RPBE": {"a_ang": 4.273}}, "volume_that_the_guest_adds_good_to_about_1_r2SCAN_ang3": -0.4, "guest_moment_r2SCAN_muB": 1.52, "structure_r2SCAN": {"cell_ang": [[4.227, 4.227, 0.0], [-4.227, 0.0, 4.227], [0.0, -4.227, 4.227]], "atoms_ang": ["N 2.114 2.114 2.114", "Ti 2.114 0.000 2.114", "N 0.000 -2.099 4.227", "Ti 0.000 2.114 2.114", "N -2.099 0.000 4.227", "Ti -2.114 -2.114 4.227", "N 0.000 0.000 6.326", "Ti 2.114 2.114 0.000", "N 0.000 0.000 2.128", "Ti 0.000 -2.114 2.114", "N 2.099 0.000 4.227", "Ti -2.114 0.000 2.114", "N 0.000 2.099 4.227", "Ti 0.000 0.000 4.227", "N -2.114 -2.114 6.341", "Ni 0.000 0.000 0.000"]}}, "path_r2SCAN": {"columns": ["strain_percent", "stress_GPa", "energy_meV_per_atom", "volume_change_percent", "strain_along_x_percent", "strain_along_y_percent", "the_Ni–N_bond_that_stretches_most_ang", "moment_muB_per_cell"]}, "at_the_highest_stress_r2SCAN": {"space_group": "I4/mmm (139)", "stresses_xx_yy_zz_yz_xz_xy_GPa_tension_positive": [0.01, 0.01, 29.0, 0.0, 0.0, 0.0], "bonds_in_the_cell_with_their_lengths_unstrained_and_here_ang": ["2 Ni–N: 2.13 to 2.72", "12 Ti–N: 2.11 to 2.46", "2 Ti–N: 2.10 to 2.21", "8 Ti–N: 2.11 to 2.07", "4 Ni–N: 2.13 to 2.07", "16 Ti–N: 2.11 to 2.05", "4 Ti–N: 2.10 to 2.04"], "structure": {"cell_ang": [[4.11, 4.11, 0.0], [-4.11, 0.0, 4.929], [0.0, -4.11, 4.929]], "atoms_ang": ["N 2.055 2.055 2.464", "Ti 2.055 0.000 2.464", "N 0.000 -2.041 4.929", "Ti 0.000 2.055 2.464", "N -2.041 0.000 4.929", "Ti -2.055 -2.055 4.929", "N 0.000 0.000 7.140", "Ti 2.055 2.055 0.000", "N 0.000 0.000 2.717", "Ti 0.000 -2.055 2.464", "N 2.041 0.000 4.929", "Ti -2.055 0.000 2.464", "N 0.000 2.041 4.929", "Ti 0.000 0.000 4.929", "N -2.055 -2.055 7.393", "Ni 0.000 0.000 0.000"]}}, "notes_on_the_results": {"doubts": ["In PBEsol the cell's moment is under 0.5 μB with no load and 1.2 at the highest stress, where r²SCAN starts with 2.7, so it may follow another magnetic state.", "In RPBE the cell's moment is under 0.5 μB with no load and under 0.5 at the highest stress, where r²SCAN starts with 2.7, so it may follow another magnetic state."]}, "run_times": ["r²SCAN relaxation of the crystal, in VASP, 2 runs (2 atoms): 29 to 165 s each on 16 vCPUs (AMD EPYC).", "r²SCAN relaxations of the crystal with its guest, in VASP (16 atoms): 4,405 s on 32 vCPUs (Intel Xeon).", "r²SCAN relaxations along the path, in VASP, 25 runs (16 atoms): 751 to 7,807 s each on 32 vCPUs (AMD EPYC, Intel Xeon).", "r²SCAN relaxations along the path, in VASP (2 atoms): 440 s on 16 vCPUs (AMD EPYC).", "r²SCAN phonons and stiffness of the unstrained crystal, in VASP (32 atoms): 1,745 s on 32 vCPUs (AMD EPYC).", "r²SCAN phonons and stiffness of the strained crystal, in VASP, 3 runs (32 atoms): 2,077 to 3,383 s each on 32 vCPUs (AMD EPYC, Intel Xeon).", "r²SCAN relaxation of the crystal, in VASP (16 atoms): 122 s on 32 vCPUs (AMD EPYC).", "PBEsol relaxation of the crystal, in VASP, 3 runs (16 atoms): 198 to 2,066 s each on 32 vCPUs (AMD EPYC, Intel Xeon).", "PBEsol relaxations along the path, in VASP, 19 runs (16 atoms): 1,210 to 2,407 s each on 32 vCPUs (AMD EPYC, Intel Xeon).", "RPBE relaxation of the crystal, in VASP, 3 runs (16 atoms): 113 to 3,828 s each on 32 vCPUs (AMD EPYC).", "RPBE relaxations along the path, in VASP, 37 runs (16 atoms): 800 to 3,881 s each on 32 vCPUs (AMD EPYC, Intel Xeon)."]}